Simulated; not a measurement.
{"formula": "RhPdSi2", "space_group": "Pmc2_1", "property": "orbital make-up of the electronic states", "method": {"name": "r²SCAN, with Löwdin's projections of the states", "program": "our DFT code", "known_error": "In our tests on 61 crystals, our DFT code and VASP agreed within 0.05 eV on a centre and 1 point on a share nine times in ten, but another choice of orbitals often changes a share by 10 to 60% of itself, and typically moves a centre by 0.1 eV, or by 0.3 for an early metal's d and 0.7 for a metal's p."}, "notes": ["Our DFT code projects the states on free atoms' orbitals, made orthogonal by Löwdin's method, and our own script averages over energy, so counts and shares are approximate.", "A shell's centre is the mean energy of the middle 80% of its filled states, over all its element's atoms, and its marks are the means around their 10% and 90% points. Its count includes its share of the bonds, so a formally empty shell has one too.", "Energies are from the Fermi level, and states are counted down to −12 eV, or −17 for Si 3p. A shell may have gaps between its marks, so its centre is a mean and needn't be a level. Weight in a distant band can pull a mark far out, and the centre too.", "Densities of states are of both spins, and are converged to about 5%, except beside narrow peaks and in dips. Those at the Fermi level are averaged over about 0.1 eV, so beside a steep edge they take in its tail.", "The rest of the states lies in shells that aren't named, such as most elements' outer s, or in no orbital, as between the atoms. Most metals' empty p shells aren't projected on, so their neighbours' counts and shares take in part of that weight."], "structure": {"cell": {"a": 3.325, "b": 6.197, "c": 5.526}, "sites": [["Rh", "2a", 0, 0.0556, 0], ["Pd", "2b", 0.5, 0.4481, 0.0022], ["Si", "2a", 0, 0.3078, 0.3257], ["Si", "2b", 0.5, 0.1706, 0.6842]], "relaxed_in": "r²SCAN", "starting_structure": "a guess, made by putting other elements into another crystal's structure, and relaxing or resizing it with learned potentials"}, "values": {"filled_shells": {"Rh 4d": {"electrons_per_atom": 8.4, "centre_eV": -3.51, "lower_mark_eV": -6.2, "upper_mark_eV": -1.4}, "Pd 4d": {"electrons_per_atom": 9.2, "centre_eV": -4.37, "lower_mark_eV": -6.5, "upper_mark_eV": -2.4}, "Si 3p": {"electrons_per_atom": 2.7, "centre_eV": -4.33, "lower_mark_eV": -8.1, "upper_mark_eV": -1.1}}, "states_at_the_fermi_level_per_eV_per_atom": 0.25, "mean_states_per_eV_per_atom_in_ranges_from_the_fermi_level": {"−1.5 to 0 eV": 0.37, "−0.3 to 0 eV": 0.25, "0 to 0.3 eV": 0.23, "0 to 1.5 eV": 0.26}, "shares_at_the_fermi_level_percent": {"Si 3p": 36, "Rh 4d": 31, "Pd 4d": 19, "the rest": 14}, "states_at_the_fermi_level_per_eV_per_atom_of_its_element": {"Rh 4d": 0.31, "Pd 4d": 0.18, "Si 3p": 0.18}}, "ground_state": {"method": "r²SCAN", "program": "our DFT code", "energy_above_hull_meV_per_atom": 0, "magnetic_order": "none"}, "notes_on_the_results": {"notes": ["Within 1.5 eV of the Fermi level the density of states, per eV and atom and averaged over about 0.1 eV, is highest (0.66) at the lower end of that range. Within 1.5 eV of the Fermi level it is lowest (0.21) at +0.35 eV."]}, "run_times": {"this_property": ["Our DFT code, r²SCAN single point with density of states (8 atoms, 462 k-points, 2,640-point k-mesh for the density of states): 33 s on 16 vCPUs (AMD EPYC)."]}}